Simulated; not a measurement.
{"series": "Adsorption of SiHx on bare NiSi(010), in the setting Pnma, whose b is the shortest axis", "what_changes": "the number of H", "about": "These values are gathered from the members' own records, and the series may have further members that aren't given here. A pair of members is compared in the methods that have both. The methods disagree on it if two put it in opposite orders, each by more than any stated margin, and it's otherwise too close to tell if one is within that margin. Signs are counted likewise. A percentage is null where the mean size is within the margin. Agreement between methods doesn't show that they're right.", "quantities": [{"quantity": "adsorption energy, in eV", "methods_and_checks": ["Plane-wave PAW DFT, with one adsorbate in a periodic slab's cell. A learned potential proposed the poses, r²SCAN+rVV10 relaxed the best, and the other functionals took its lowest structure, which they relaxed again on metals and left as it was elsewhere, so another form may be lower in them. Each value is for the lowest structure found in which the adsorbate stays whole, counted from the clean slab and the free adsorbate, and is negative for binding. A member that reacted in every start, or in effect in its lowest structure, is missing. Reactions weren't searched for and no barrier was calculated, so a member with no remark on a lower product may be only metastable too. Members can also differ in their cell, as each one's coverage shows, and unlike surfaces in their slab's thickness and in how fully they're ended."], "members": [{"member": "SiH2", "note": "0.9 per nm²; Si bonded to the surface's Ni at 2.27 Å, with 5 Ni–Si bonds of the slab opened; counted from a metastable form of the clean slab; the search also met a lower product of a reaction, at -4.55 eV in r²SCAN+rVV10; its class is unchecked against measurements; its own record has a doubt", "r²SCAN+rVV10": -4.1, "rev-vdW-DF2": -3.6, "vdW-DF2": -2.7, "RPBE": -3.09}, {"member": "SiH3", "note": "0.9 per nm²; Si bonded to the surface's Ni at 2.31 Å; counted from a metastable form of the clean slab; the search also met a lower product of a reaction, at -3.50 eV in r²SCAN+rVV10; its class is unchecked against measurements; its own record has a doubt", "r²SCAN+rVV10": -2.74, "rev-vdW-DF2": -2.53, "vdW-DF2": -1.96, "RPBE": -1.94}, {"member": "SiH4", "note": "0.9 per nm²; Si bonded to the surface's Ni at 2.32 Å; counted from a metastable form of the clean slab; the search also met a lower product of a reaction, at -1.75 eV in r²SCAN+rVV10; its class is unchecked against measurements", "r²SCAN+rVV10": -0.95, "rev-vdW-DF2": -0.8, "vdW-DF2": 0.09, "RPBE": -0.2}], "agreement": {"margin": 0.05, "all methods": {"on_each_member's_sign": {"agree": 2, "disagree": 1}, "on_each_pair's_order": {"agree": 3, "disagree": 0}}, "rev-vdW-DF2 against r²SCAN+rVV10": {"on_each_member's_sign": {"agree": 3, "disagree": 0}, "on_each_pair's_order": {"agree": 3, "disagree": 0}, "mean_difference": 0.287, "mean_absolute_difference_as_percent_of_the_mean_size": 11.0, "mean_absolute_difference_in_changes_between_members_as_percent_of_their_mean_size": 11.1}, "vdW-DF2 against r²SCAN+rVV10": {"on_each_member's_sign": {"agree": 2, "disagree": 1}, "on_each_pair's_order": {"agree": 3, "disagree": 0}, "mean_difference": 1.07, "mean_absolute_difference_as_percent_of_the_mean_size": 41.3, "mean_absolute_difference_in_changes_between_members_as_percent_of_their_mean_size": 19.7}, "RPBE against r²SCAN+rVV10": {"on_each_member's_sign": {"agree": 3, "disagree": 0}, "on_each_pair's_order": {"agree": 3, "disagree": 0}, "mean_difference": 0.853, "mean_absolute_difference_as_percent_of_the_mean_size": 32.9, "mean_absolute_difference_in_changes_between_members_as_percent_of_their_mean_size": 8.3}}}]}